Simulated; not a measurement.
{"property": "cleavage", "host": "SiO2", "host_structure": "α-quartz", "plane": "(1 0 -1 4)", "series": ["The cleavage of α-quartz SiO2", "The cleavage of α-quartz crystals on (1 0 -1 4)"], "definition": "The work of separation is the energy to part the crystal at a cut, per unit area, and so is the sum of the two new faces' energies. The rigid one moves the two sides apart with no atom relaxed, and the traction is its slope with the opening. The cut is the one with the lowest relaxed work that was found in the plane's own cell, and the lowest work also counts any wider cell that was searched. Griffith's toughness is the stress intensity at which a sharp mode-I crack on this plane releases the lowest work, by anisotropic elasticity in plane strain. It is given as a range over the directions of the crack's front. It leaves out lattice trapping and plastic flow, so a ductile metal's real toughness is far higher. The z axis is the plane's normal, so a slab's upper face is (1 0 -1 4).", "method": "r²SCAN in VASP 6.6.1 (a patched build), on 90 atoms that are 12.9 Å thick, in a cell of 4.91 × 17.86 Å, with about 12.5 Å of vacuum once they're apart. The learned potential PET-MAD ranked 21 cuts of the plane's own cell, and searched the lowest for other forms, in 164 relaxations from shakes and bursts of heat. No wider cell was searched. r²SCAN then relaxed the starts that are listed, and every value and structure here is DFT's. No atom was added or removed, and a reconstruction of a longer period would be missed. Forms in which N or O pairs as in a molecule were left out, where there was any other. Proposed forms in which a layer peels off were left out, since in a metastable crystal they begin another phase. So were clean faces on which the search's heat or hard shakes had put an atom on another element's site, or sunk one metal below another, which takes diffusion. The slab's middle, with 24 of its atoms, was held as in the crystal. The rest was relaxed on 3 k-points, and the energy is on 6 k-points, with Gaussian smearing of 0.07 eV and, where its faces differ, a dipole correction. A relaxation had that only if the slab has a gap and its two vacuum levels differ by over 1 eV. The closed cell has the same points in the plane, and its cut was opened by lengthening its third vector. All values are from plane waves to 600 eV and the PAW datasets Si and O_GW_new. Stresses were corrected for the basis's Pulay stress. Moments, parallel on each face, were tried on the atoms that lose bonds, in the rigid cut and in any low slab with a gap under 0.6 eV. A magnetic state is given if it's over 4 meV lower, so where moments are just setting in, a traction can be too high by a few per cent of the peak. PBEsol and r²SCAN+rVV10 repeated the key energies, and the traction at r²SCAN's peak, as single points on its structures, strained to their own lattices, but for r²SCAN+rVV10, which is on r²SCAN's. HSE06 repeated the relaxed work on the unstrained structures and 3 k-points, with r²SCAN's change to the finer mesh added. The other functionals had the starting moments of r²SCAN's magnetic states, and tried no others. Bader's charges are from critic2. Neighbours are listed out to 1.97 Å, or to 1.22 times the nearest one's distance if that is more, and gaps are those on the k-mesh. There is no spin–orbit coupling, zero-point motion or temperature.", "known_errors": "On the cases calculated so far, the main method missed its check against published measurements, most of them taken from abstracts or at second hand: Griffith's toughness was off by 31% (0.18 MPa√m) at the median of 37 measured planes of brittle crystals, and too low in 25, and the order was right in 92% of the pairs whose measurements differ by over 30%. The plane of lowest toughness was one that is seen to cleave most readily in 36 of 47 crystals. In a sample of planes, a finer k-mesh or a thicker slab moved the work by under 1%, but by 3% where a face reconstructs deeply. Single points in a second code, our DFT code, on the same structures gave most works within 2%, and all within about 4%. With dispersion a slab still attracts its images: twice the vacuum raised such functionals' works by up to 0.013 J/m², which is 3% of a layered crystal's. A harder search of the wider cells was then added wherever a wider form competes, except in metallic elements, but such a plane may have a still lower one. The traction is that of the cut of the lowest rigid work, and on the learned potential another cut's peak is over 10% lower in 4% of planes.", "doubts": ["Some of these results are doubtful; see the notes after them."], "rigid_work_of_separation_J_per_m2": {"r2SCAN": 7.32, "PBEsol": 6.94, "r2SCAN+rVV10": 7.54}, "relaxed_work_of_separation_J_per_m2": {"r2SCAN": 3.8, "PBEsol": 3.31, "r2SCAN+rVV10": 3.97, "HSE06": 3.72}, "agreement_on_the_lowest_work": "The methods span 0.66 J/m², or 18% of their mean size.", "peak_traction_GPa": {"r2SCAN": 58.9, "PBEsol": 54.3, "r2SCAN+rVV10": 59.5}, "agreement_on_the_traction": "The methods span 5.2 GPa, or 9% of their mean size.", "opening_at_the_peak_r2SCAN_ang": 0.6, "Griffith_toughness_r2SCAN_MPa_sqrt_m": [0.62, 0.66], "stiffness_along_the_normal_r2SCAN_GPa": 109, "cut": {"bonds_broken_in_the_cell": "2 Si–O of 1.61 Å, 6 Si–O of 1.62 Å", "outermost_atoms": "1 O on both faces", "gap_between_its_atomic_planes_ang": 0.29, "bonds_broken_per_nm2": 9.1, "rigid_work_per_broken_bond_r2SCAN_eV": 5.01}, "perfect_crystal_r2SCAN": {"space_group": "P3_121 (152)", "conventional_cell_to_which_the_indices_refer": {"a_ang": 4.915, "c_ang": 5.412, "gamma": 120.0}, "gap_eV": 6.62, "atoms": [{"element": "O", "neighbours_ang": "2 Si at 1.615", "bader_charge_e": -1.63}, {"element": "Si", "neighbours_ang": "4 O at 1.615", "bader_charge_e": 3.27}]}, "starts_on_the_coarser_mesh_r2SCAN": [{"start": "the rigid cut", "work_J_per_m2": 4.38}, {"start": "the rigid cut", "cut": {"bonds_broken_in_the_cell": "8 Si–O of 1.62 Å", "outermost_atoms": "1 O on both faces", "shape": "the sides interlock by 0.61 Å"}, "ended": "unconverged"}, {"start": "the rigid cut", "cut": {"bonds_broken_in_the_cell": "2 Si–O of 1.61 Å, 6 Si–O of 1.62 Å", "outermost_atoms": "1 O on both faces", "shape": "the sides interlock by 0.59 Å"}, "ended": "unconverged"}, {"start": "the potential's lowest", "work_J_per_m2": 3.8, "ended": "as the one given"}, {"start": "the potential's lowest", "work_J_per_m2": 4.07}, {"start": "the potential's lowest", "cut": {"bonds_broken_in_the_cell": "2 Si–O of 1.61 Å, 6 Si–O of 1.62 Å", "outermost_atoms": "1 O on both faces", "shape": "the sides interlock by 0.59 Å"}, "work_J_per_m2": 4.0}, {"start": "a shake of the best", "work_J_per_m2": 3.8}], "relaxed_slab_r2SCAN": {"slab_gap_eV": 4.79, "ionisation_energy_of_the_highest_filled_level_which_may_be_a_surface_state_eV": 7.82, "outermost_atoms_of_either_face": [{"element": "O", "depth_ang": 0.0, "moved_outwards_ang": -0.08, "moved_sideways_ang": 0.25, "neighbours_ang": "1 Si at 1.512", "bader_charge_e": -1.47}, {"element": "O", "depth_ang": 0.71, "moved_outwards_ang": 0.07, "moved_sideways_ang": 0.26, "neighbours_ang": "1 Si at 1.601, 1 Si at 1.616", "bader_charge_e": -1.61}, {"element": "Si", "depth_ang": 0.85, "moved_outwards_ang": -0.25, "moved_sideways_ang": 0.58, "neighbours_ang": "1 O at 1.512, 1 O at 1.601, 1 O at 1.622", "bader_charge_e": 3.08}, {"element": "O", "depth_ang": 0.86, "moved_outwards_ang": -0.8, "moved_sideways_ang": 1.28, "neighbours_ang": "1 Si at 1.657, 1 Si at 1.669", "bader_charge_e": -1.61}, {"element": "O", "depth_ang": 1.03, "moved_outwards_ang": -0.27, "moved_sideways_ang": 0.49, "neighbours_ang": "2 Si at 1.629", "bader_charge_e": -1.62}], "structure": {"cell_ang": [[4.915, 0.0, 0.0], [0.0, 17.864, 0.0], [0.0, 0.0, 25.1]], "atoms_ang": ["O -2.839 -2.972 6.330", "O -9.470 -13.559 7.190", "O -7.662 -11.241 8.212", "Si -0.403 2.989 7.848", "Si -8.008 -7.602 8.045", "Si -1.607 -3.185 7.179", "O -3.318 -6.143 7.359", "O -5.470 -4.384 7.036", "O -1.910 2.440 7.611", "O 0.525 1.715 7.521", "O -9.228 -8.564 7.713", "O -6.711 -8.409 7.650", "Si 1.044 5.389 8.257", "Si -4.522 -5.257 8.010", "Si 1.894 1.475 8.337", "O -1.232 -2.278 8.471", "O -2.687 -0.102 8.252", "O -0.275 6.127 8.776", "O 2.124 4.573 9.241", "O -5.472 -6.369 8.742", "O -3.798 -4.264 9.041", "Si 4.312 9.847 8.632", "Si -2.119 -1.183 9.310", "Si 3.170 5.868 9.347", "O 1.546 1.794 9.926", "O -0.381 3.409 9.428", "O 1.877 10.358 9.710", "O 4.484 9.268 10.147", "O -3.230 -2.001 10.175", "O -1.235 -0.310 10.339", "Si 6.072 14.353 10.460", "Si 0.417 2.736 10.662", "Si 5.982 9.439 10.802", "O 3.550 6.116 10.957", "O 1.678 7.953 10.976", "O 4.602 14.359 11.120", "O 7.059 13.488 11.408", "O -0.779 2.030 11.551", "O 1.093 3.867 11.571", "Si 8.523 18.381 11.734", "Si 2.613 7.020 11.909", "Si 8.523 13.522 12.083", "O 6.007 10.172 12.247", "O 4.135 12.009 12.266", "O 7.059 18.415 12.409", "O 9.516 17.544 12.697", "O 1.678 6.086 12.841", "O 3.550 7.923 12.860", "Si 10.980 22.437 13.024", "Si 5.070 11.076 13.198", "Si 10.980 17.578 13.372", "O 8.464 14.228 13.536", "O 6.592 16.065 13.555", "O 9.516 22.471 13.699", "O 11.973 21.600 13.987", "O 4.135 10.142 14.130", "O 6.007 11.979 14.149", "Si 13.354 26.520 14.304", "Si 7.789 15.359 14.445", "Si 13.444 21.607 14.647", "O 11.052 18.405 14.767", "O 9.056 20.096 14.932", "O 11.856 26.692 14.960", "O 14.163 25.601 15.396", "O 6.991 14.687 15.679", "O 8.918 16.301 15.180", "Si 15.457 30.091 15.760", "Si 10.168 19.278 15.796", "Si 16.599 26.113 16.475", "O 13.404 22.360 16.066", "O 11.729 24.464 16.365", "O 14.410 31.386 15.865", "O 16.926 29.833 16.331", "O 9.599 18.197 16.855", "O 11.054 20.373 16.636", "Si 19.095 34.484 16.769", "Si 12.680 23.352 17.096", "Si 18.245 30.570 16.849", "O 15.405 26.504 17.457", "O 12.887 26.660 17.394", "O 17.727 34.244 17.586", "O 20.205 33.519 17.496", "O 11.731 22.479 18.071", "O 13.883 24.239 17.748", "Si 20.508 39.145 17.927", "Si 14.108 25.697 17.061", "Si 21.713 32.970 17.258", "O 19.369 29.336 16.894", "O 17.560 31.654 17.917", "O 19.276 38.931 18.777"]}}, "notes_on_the_results": {"doubts": ["A trial of moments didn't converge, so a lower magnetic state may have been missed.", "One of the structures that were tried didn't converge, or ran out of time, so a lower one may have been missed.", "The clean slab's relaxation reaches its held middle, whose bonds changed by up to 3.5% and whose forces reach 1.8 eV/Å. So a thicker slab may give a lower work.", "Atoms over 2 Å below the clean slab's faces moved by up to 1.0 Å, which in a metastable crystal may begin another phase. Part of the gain would then be the crystal's, and grow with the slab's thickness.", "Even in the plane's own cell, the clean faces are a reconstruction that the search found, and which may need heat to form. Relaxed as they were cut, their work without spin is 0.57 J/m², or 15%, higher."]}, "run_times": ["r²SCAN relaxation of the crystal, in VASP (9 atoms): 170 s on 32 vCPUs (AMD EPYC).", "a search of cuts and their faces on the learned potential PET-MAD (90 atoms): 2,089 s on 16 vCPUs (AMD EPYC).", "r²SCAN relaxation of a slab, in VASP, 4 runs (90 atoms): 2,763 to 34,318 s each on 32 vCPUs (AMD EPYC, Intel Xeon).", "r²SCAN trial of moments, in VASP (90 atoms): 1,608 s on 32 vCPUs (AMD EPYC).", "r²SCAN relaxation of a slab, from a shake, in VASP (90 atoms): 2,755 s on 32 vCPUs (AMD EPYC).", "r²SCAN single point of a slab, in VASP, 6 runs (90 atoms): 1,169 to 10,590 s each on 32 vCPUs (AMD EPYC, Intel Xeon).", "r²SCAN single point of the closed cell, in VASP, 2 runs (90 atoms): 187 to 415 s each on 32 vCPUs (AMD EPYC, Intel Xeon).", "r²SCAN single point of a partly opened cut, in VASP, 10 runs (90 atoms): 452 to 24,114 s each on 32 vCPUs (AMD EPYC, Intel Xeon).", "PBEsol relaxation of the crystal, in VASP (9 atoms): 65 s on 32 vCPUs (AMD EPYC).", "PBEsol single point of the closed cell, in VASP (90 atoms): 253 s on 32 vCPUs (Intel Xeon).", "PBEsol single point of a slab, in VASP, 2 runs (90 atoms): 1,840 to 6,105 s each on 32 vCPUs (AMD EPYC).", "PBEsol single point of a partly opened cut, in VASP (90 atoms): 601 s on 32 vCPUs (AMD EPYC).", "r²SCAN+rVV10 single point of the closed cell, in VASP (90 atoms): 350 s on 32 vCPUs (Intel Xeon).", "r²SCAN+rVV10 single point of a slab, in VASP, 2 runs (90 atoms): 1,605 to 6,686 s each on 32 vCPUs (AMD EPYC, Intel Xeon).", "r²SCAN+rVV10 single point of a partly opened cut, in VASP (90 atoms): 715 s on 32 vCPUs (Intel Xeon).", "HSE06 single point of the closed cell, in VASP (90 atoms): 1,938 s on 32 vCPUs (Intel Xeon).", "HSE06 single point of a slab, in VASP (90 atoms): 8,853 s on 32 vCPUs (Intel Xeon).", "r²SCAN phonons and stiffness of the unstrained crystal, in VASP (36 atoms): 1,230 s on 32 vCPUs (AMD EPYC)."]}